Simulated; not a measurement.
{"material": "P-3m1 BaMg₂As₂(0001) on P-31m InSiTe₃(0001)", "family": "junctions of semiconductors and insulators", "design": {"substrate": "InSiTe3", "film": "BaMg2As2", "fit": 1}, "method": "One abrupt interface between two stoichiometric slabs in vacuum, at 0 K, with the film strained to the substrate. Indices are on the axes of each space group's standard setting. Each crystal was relaxed beforehand in r²SCAN+rVV10 in VASP. The learned potential PET-MAD ranked its faces and endings, and with D3 chose the arrangement, and but for magnetic metals and some other magnets set the film's thinning and inner displacements and each slab's far face, which DFT holds as they are. r²SCAN+rVV10 in our DFT code (PAW, 480 eV, dipole correction) relaxed up to 6 Å on each side of the interface, and the same atoms of each slab alone, for up to three pairs of endings. The values are those of the pair with the highest work of separation less the cost of its two cuts, which is the potential's less what the bare slabs gain in DFT. Band edges are those of the unstrained bulk crystals in HSE06, plus any spin–orbit shift from r²SCAN in VASP, lined up by the atoms' potentials in each slab's middle, and followed to the interface along any field there.", "check_against_measurements": {"summary": "The valence offsets were compared with published measurements on 103 pairs, whatever face was measured, and the conduction offsets on 40, many of them derived from measured gaps. They were 0.91 and 0.93 eV off (root mean square). Half of the valence offsets were within 0.38 eV, but 19 missed by over 1 eV, and the worst by 3.9 eV. Sorted afterwards, those with a face that is said to be made neutral by a partly filled plane, or with a warning of a field, did no better than predicting no change, and those with a gap of over 6 eV were about 1.2 eV off. The work and the dipole are unchecked. About a fifth of the library was added after this comparison: most of its magnets, ordered alloys and semimetals, every crystal of over 24 atoms, and those with Pr, Nd or a noble gas.", "properties": {"valence offset": {"bar": "missed, with a mean error in a change of 0.92 eV, against a bar of 0.35 and 1.76 for predicting no change", "least_change_taken_as_resolved": "0.95 eV"}, "conduction offset": {"bar": "missed, with a mean error in a change of 0.70 eV, against a bar of 0.35 and 1.42 for predicting no change", "least_change_taken_as_resolved": "0.95 eV"}}}, "warnings": ["Nothing tests how far the two crystals would react in time, or whether this interface could be grown. Other faces, endings or oxygen contents can give very different values."], "substrate": {"formula": "InSiTe3", "space_group": "P-31m", "lattice_lengths_A": [7.08, 7.08, 7.206], "face": "(0001)", "cells_in_the_ending": 1, "outer_planes_before_relaxing": "Te₃, Si at 0.7 Å, In₂ at 1.9 Å", "on_the_relaxed_bare_face": "each element's outermost atom lies at a depth of 0.0 Å for Te, 0.7 Å for Si and 1.9 Å for In", "hse06_gap_eV": 0.87, "r2scan_rvv10_gap_without_spin_orbit_coupling_eV": 0.67, "spin_orbit_coupling_included": true, "bare_ionisation_energy_eV": 5.45, "bare_electron_affinity_eV": 4.57}, "film": {"formula": "BaMg2As2", "space_group": "P-3m1", "lattice_lengths_A": [4.468, 4.468, 7.729], "face": "(0001)", "cells_in_the_ending": 1, "outer_planes_before_relaxing": "Mg, As at 0.8 Å, Ba at 2.9 Å", "on_the_relaxed_bare_face": "each element's outermost atom lies at a depth of 0.0 Å for Mg, 0.5 Å for As and 2.7 Å for Ba", "note": "The lattice lengths are the unstrained crystal's, and the bare levels the strained film's.", "hse06_gap_eV": 1.57, "r2scan_rvv10_gap_without_spin_orbit_coupling_eV": 1.4, "spin_orbit_coupling_included": true, "bare_ionisation_energy_eV": 4.55, "bare_electron_affinity_eV": 2.97}, "fit": "7 cells of BaMg₂As₂(0001) on 3 of InSiTe₃(0001), with [1-540] along [1-100], in 130.2 Å² and 225 atoms; the film is strained by +3.7% and +3.7% in the plane and −2.0% along its normal", "values": {"valence_offset_eV": 0.56, "conduction_offset_eV": 1.26, "work_of_separation_J_per_m2": 0.38, "shortest_distance_across_A": 2.95, "interface_dipole_eV": -0.34, "alignment": "staggered (type II), with the lower conduction edge in InSiTe₃ and the higher valence edge in BaMg₂As₂"}, "standard_errors": {}, "definitions": {"valence_offset_eV": "The film's valence edge less the substrate's.", "conduction_offset_eV": "The film's conduction edge less the substrate's.", "work_of_separation_J_per_m2": "The energy to part the interface into two relaxed slabs, with the film still strained.", "shortest_distance_across_A": "The shortest distance between an atom of the substrate and one of the film.", "interface_dipole_eV": "How far joining raises the film's levels against the substrate's, from where a common vacuum level puts them."}, "search": ["the learned potential PET-MAD, with D3's dispersion, relaxed 32 placings, and has a work of separation of 0.47 J/m² for this one", "InSiTe₃ ends, before relaxing and in one cell of its face, in Te₃, Si at 0.7 Å, In₂ at 1.9 Å", "BaMg₂As₂ ends, before relaxing and in one cell of its face, in Mg, As at 0.8 Å, Ba at 2.9 Å"], "other_endings": [], "bonding": "shortest distance across 2.95 Å (Mg–Te, the film's atom first); contacts within 1.17 times their covalent radii and 0.7 Å of both atoms' shortest: Mg–Te 4.6 per nm² at 2.95–3.17 Å", "structure": {"cell_A": [[0.0, 12.263, 0.0], [-10.62, -6.131, 0.0], [0.0, 0.0, 64.0]], "symbols": "Te Te Te Si In In Si Te Te Te Te Te Te Si In In Si Te Te Te Te Te Te Si In In Si Te Te Te Te Te Te Si In In Si Te Te Te Te Te Te Si In In Si Te Te Te Te Te Te Si In In Si Te Te Te Te Te Te Si In In Si Te Te Te Te Te Te Si In In Si Te Te Te Te Te Te Si In In Si Te Te Te Te Te Te Si In In Si Te Te Te Te Te Te Si In In Si Te Te Te Te Te Te Si In In Si Te Te Te Mg As Ba As Mg Mg As Ba As Mg Mg As Ba As Mg Mg As Ba As Mg Mg As Ba As Mg Mg As Ba As Mg Mg As Ba As Mg Mg As Ba As Mg Mg As Ba As Mg Mg As Ba As Mg Mg As Ba As Mg Mg As Ba As Mg Mg As Ba As Mg Mg As Ba As Mg Mg As Ba As Mg Mg As Ba As Mg Mg As Ba As Mg Mg As Ba As Mg Mg As Ba As Mg Mg As Ba As Mg Mg As Ba As Mg", "substrate_atoms": 120, "positions_from_the_learned_potential_A": [[-9.42, 4.05, 7.64], [-5.88, 2.07, 7.64], [-5.94, 6.13, 7.64], [-7.08, -0.01, 8.38], [-7.08, 4.09, 9.53], [-3.54, 2.05, 9.53], [-7.08, 0.0, 10.68], [-8.28, 2.08, 11.42], [-4.74, 4.05, 11.42], [-8.22, 6.13, 11.42], [-9.42, 4.05, 14.83], [-5.88, 2.08, 14.83], [-5.94, 6.13, 14.83], [-7.08, 0.0, 15.57], [-7.08, 4.09, 16.73], [-3.54, 2.04, 16.73], [-7.08, 0.0, 17.88], [-8.28, 2.08, 18.62], [-4.74, 4.05, 18.62], [-8.22, 6.13, 18.62], [-9.42, 4.05, 22.03], [-5.88, 2.08, 22.03], [-5.94, 6.13, 22.03], [-7.08, 0.0, 22.78], [-7.08, 4.09, 23.93], [-3.54, 2.04, 23.93], [-7.08, 0.0, 25.09], [-8.28, 2.08, 25.83], [-4.74, 4.05, 25.83], [-8.22, 6.13, 25.83], [-9.53, 4.03, 29.13], [-5.93, 2.11, 29.13], [-5.9, 6.11, 29.2], [-7.06, 0.01, 29.9], [-7.22, 4.05, 30.96], [-3.6, 2.13, 30.98], [-7.06, 0.02, 32.2], [-8.35, 2.03, 32.94], [-4.69, 4.06, 32.97], [-8.21, 5.93, 32.99], [-2.34, 4.05, 7.64], [-9.42, -4.06, 7.64], [-9.48, -0.01, 7.64], [-0.0, 12.26, 8.38], [-10.62, -2.04, 9.53], [-7.08, -4.09, 9.53], [-10.62, 6.13, 10.68], [-1.2, 2.08, 11.42], [-8.28, -2.08, 11.42], [-1.14, 6.13, 11.42], [-2.34, 4.05, 14.83], [-9.42, -4.05, 14.83], [-9.48, -0.0, 14.83], [0.0, 0.0, 15.57], [-10.62, -2.04, 16.73], [-7.08, -4.09, 16.73], [0.0, 0.0, 17.88], [-1.2, 2.08, 18.62], [-8.28, -2.08, 18.62], [-1.14, 6.13, 18.62], [-2.34, 4.05, 22.03], [-9.42, -4.05, 22.03], [-9.48, -0.0, 22.03], [0.0, 0.0, 22.78], [-10.62, -2.04, 23.93], [-7.08, -4.09, 23.93], [0.0, 0.0, 25.09], [-1.2, 2.08, 25.83], [-8.28, -2.08, 25.83], [-1.14, 6.13, 25.83], [-2.31, 4.1, 29.19], [-9.31, -4.15, 29.12], [-9.44, -0.07, 29.12], [-10.6, 6.14, 29.96], [-10.48, -2.15, 30.94], [-6.96, 8.23, 30.97], [-10.6, -6.12, 32.25], [-0.97, 2.2, 32.99], [-8.14, -2.13, 32.93], [-1.1, 6.17, 32.96], [-5.88, -2.08, 7.64], [-2.34, 8.2, 7.64], [-2.4, -0.01, 7.64], [-3.54, 6.13, 8.38], [-3.54, 10.22, 9.53], [-10.62, 2.05, 9.53], [-3.54, 6.13, 10.68], [-4.74, 8.21, 11.42], [-1.2, 10.19, 11.42], [-4.68, -0.0, 11.42], [-5.88, -2.08, 14.83], [-2.34, 8.21, 14.83], [-2.4, -0.0, 14.83], [-3.54, 6.13, 15.57], [-3.54, 10.22, 16.73], [-10.62, 2.04, 16.73], [-3.54, 6.13, 17.88], [-4.74, 8.21, 18.62], [-1.2, 10.19, 18.62], [-4.68, -0.0, 18.62], [-5.88, -2.08, 22.03], [-2.34, 8.21, 22.03], [-2.4, -0.0, 22.03], [-3.54, 6.13, 22.78], [-3.54, 10.22, 23.93], [-10.62, 2.04, 23.93], [-3.54, 6.13, 25.09], [-4.74, 8.21, 25.83], [-1.2, 10.19, 25.83], [-4.68, -0.0, 25.83], [-5.8, -2.02, 29.13], [-2.35, 8.21, 29.2], [-2.34, 0.13, 29.13], [-3.52, 6.14, 29.99], [-3.47, -1.87, 30.96], [-10.61, 1.95, 30.97], [-3.51, 6.15, 32.28], [-4.73, 8.23, 32.95], [-1.36, 10.32, 33.0], [-4.66, 0.14, 32.94], [-3.44, 6.18, 56.36], [-0.91, 7.06, 55.84], [-2.93, 8.81, 53.71], [-3.44, 6.18, 51.66], [-0.91, 7.06, 50.88], [-3.43, 6.18, 49.0], [-0.91, 7.06, 48.21], [-2.93, 8.81, 46.15], [-3.44, 6.18, 44.09], [-0.91, 7.06, 43.31], [-3.43, 6.18, 41.42], [-0.91, 7.06, 40.64], [-2.92, 8.8, 38.54], [-3.44, 6.17, 36.57], [-0.92, 7.02, 35.8], [-6.47, 2.68, 56.36], [-3.94, 3.55, 55.84], [-5.96, 5.31, 53.71], [-6.47, 2.68, 51.66], [-3.94, 3.55, 50.88], [-6.47, 2.68, 49.0], [-3.94, 3.55, 48.21], [-5.96, 5.3, 46.15], [-6.47, 2.68, 44.09], [-3.94, 3.55, 43.31], [-6.47, 2.68, 41.42], [-3.94, 3.55, 40.64], [-5.98, 5.31, 38.54], [-6.49, 2.68, 36.52], [-3.98, 3.56, 35.81], [-1.92, 1.8, 56.36], [-10.01, -3.45, 55.84], [-1.41, 4.43, 53.71], [-1.92, 1.8, 51.66], [-10.01, -3.46, 50.88], [-1.92, 1.8, 49.0], [-10.01, -3.45, 48.21], [-1.41, 4.43, 46.15], [-1.92, 1.8, 44.09], [-10.01, -3.46, 43.31], [-1.92, 1.8, 41.42], [-10.01, -3.45, 40.64], [-1.42, 4.41, 38.53], [-1.96, 1.76, 36.53], [-10.06, -3.45, 35.77], [-9.51, -0.82, 56.36], [-6.98, 0.05, 55.84], [-9.0, 1.8, 53.71], [-9.5, -0.83, 51.66], [-6.97, 0.05, 50.88], [-9.5, -0.83, 49.0], [-6.98, 0.05, 48.21], [-9.0, 1.8, 46.15], [-9.5, -0.83, 44.09], [-6.97, 0.05, 43.31], [-9.5, -0.83, 41.42], [-6.98, 0.05, 40.64], [-9.01, 1.8, 38.55], [-9.51, -0.84, 36.51], [-6.97, 0.05, 35.89], [-4.96, -1.7, 56.36], [-2.43, -0.83, 55.84], [-4.45, 0.93, 53.71], [-4.95, -1.7, 51.66], [-2.42, -0.83, 50.88], [-4.95, -1.7, 49.0], [-2.42, -0.83, 48.21], [-4.45, 0.92, 46.15], [-4.95, -1.7, 44.09], [-2.42, -0.83, 43.31], [-4.95, -1.7, 41.42], [-2.42, -0.83, 40.64], [-4.45, 0.92, 38.55], [-4.95, -1.71, 36.53], [-2.42, -0.89, 35.78], [-0.4, 9.69, 56.36], [-8.49, 4.43, 55.84], [-10.52, 6.18, 53.71], [-0.4, 9.68, 51.66], [-8.49, 4.43, 50.88], [-0.4, 9.68, 49.0], [-8.49, 4.43, 48.21], [-10.52, 6.18, 46.15], [-0.4, 9.68, 44.09], [-8.49, 4.43, 43.31], [-0.4, 9.68, 41.42], [-8.49, 4.43, 40.64], [-10.52, 6.18, 38.53], [-0.36, 9.66, 36.53], [-8.47, 4.46, 35.77], [-7.99, 7.06, 56.36], [-5.46, 7.93, 55.84], [-7.48, -2.58, 53.71], [-7.99, 7.06, 51.66], [-5.46, 7.93, 50.88], [-7.99, 7.06, 49.0], [-5.46, 7.93, 48.21], [-7.48, -2.58, 46.15], [-7.99, 7.06, 44.09], [-5.46, 7.93, 43.31], [-7.99, 7.06, 41.42], [-5.46, 7.93, 40.64], [-7.48, -2.58, 38.55], [-8.01, 7.1, 36.53], [-5.45, 7.94, 35.81]], "relaxed_positions_A": [[-9.42, 4.05, 7.64], [-5.88, 2.07, 7.64], [-5.94, 6.13, 7.64], [-7.08, -0.01, 8.38], [-7.08, 4.09, 9.53], [-3.54, 2.05, 9.53], [-7.08, 0.0, 10.68], [-8.28, 2.08, 11.42], [-4.74, 4.05, 11.42], [-8.22, 6.13, 11.42], [-9.42, 4.05, 14.83], [-5.88, 2.08, 14.83], [-5.94, 6.13, 14.83], [-7.08, 0.0, 15.57], [-7.08, 4.09, 16.73], [-3.54, 2.04, 16.73], [-7.08, 0.0, 17.88], [-8.28, 2.08, 18.62], [-4.74, 4.05, 18.62], [-8.22, 6.13, 18.62], [-9.42, 4.05, 22.03], [-5.88, 2.08, 22.03], [-5.94, 6.13, 22.03], [-7.08, 0.0, 22.78], [-7.08, 4.09, 23.93], [-3.54, 2.04, 23.93], [-7.08, 0.0, 25.09], [-8.28, 2.08, 25.83], [-4.74, 4.05, 25.83], [-8.22, 6.13, 25.83], [-9.54, 4.04, 29.17], [-5.95, 2.14, 29.17], [-5.9, 6.15, 29.23], [-7.05, 0.01, 29.93], [-7.22, 4.1, 31.02], [-3.63, 2.12, 31.04], [-7.05, 0.02, 32.24], [-8.35, 2.03, 33.0], [-4.72, 4.07, 33.02], [-8.18, 5.96, 33.07], [-2.34, 4.05, 7.64], [-9.42, -4.06, 7.64], [-9.48, -0.01, 7.64], [-0.0, 12.26, 8.38], [-10.62, -2.04, 9.53], [-7.08, -4.09, 9.53], [-10.62, 6.13, 10.68], [-1.2, 2.08, 11.42], [-8.28, -2.08, 11.42], [-1.14, 6.13, 11.42], [-2.34, 4.05, 14.83], [-9.42, -4.05, 14.83], [-9.48, 0.0, 14.83], [0.0, 0.0, 15.57], [-10.62, -2.04, 16.73], [-7.08, -4.09, 16.73], [0.0, 0.0, 17.88], [-1.2, 2.08, 18.62], [-8.28, -2.08, 18.62], [-1.14, 6.13, 18.62], [-2.34, 4.05, 22.03], [-9.42, -4.05, 22.03], [-9.48, 0.0, 22.03], [0.0, 0.0, 22.78], [-10.62, -2.04, 23.93], [-7.08, -4.09, 23.93], [0.0, 0.0, 25.09], [-1.2, 2.08, 25.83], [-8.28, -2.08, 25.83], [-1.14, 6.13, 25.83], [-2.34, 4.07, 29.22], [-9.3, -4.15, 29.16], [-9.44, -0.1, 29.17], [-10.6, 6.15, 30.01], [-10.51, -2.18, 31.01], [-6.95, 8.26, 31.04], [-10.59, -6.11, 32.35], [-1.0, 2.2, 33.09], [-8.15, -2.12, 33.0], [-1.1, 6.14, 33.01], [-5.88, -2.08, 7.64], [-2.34, 8.2, 7.64], [-2.4, -0.01, 7.64], [-3.54, 6.13, 8.38], [-3.54, 10.22, 9.53], [-10.62, 2.05, 9.53], [-3.54, 6.13, 10.68], [-4.74, 8.21, 11.42], [-1.2, 10.19, 11.42], [-4.68, 0.0, 11.42], [-5.88, -2.08, 14.83], [-2.34, 8.21, 14.83], [-2.4, 0.0, 14.83], [-3.54, 6.13, 15.57], [-3.54, 10.22, 16.73], [-10.62, 2.04, 16.73], [-3.54, 6.13, 17.88], [-4.74, 8.21, 18.62], [-1.2, 10.19, 18.62], [-4.68, 0.0, 18.62], [-5.88, -2.08, 22.03], [-2.34, 8.21, 22.03], [-2.4, 0.0, 22.03], [-3.54, 6.13, 22.78], [-3.54, 10.22, 23.93], [-10.62, 2.04, 23.93], [-3.54, 6.13, 25.09], [-4.74, 8.21, 25.83], [-1.2, 10.19, 25.83], [-4.68, 0.0, 25.83], [-5.77, -2.01, 29.17], [-2.31, 8.2, 29.22], [-2.33, 0.15, 29.17], [-3.51, 6.14, 30.01], [-3.43, -1.89, 31.03], [-10.59, 1.92, 31.04], [-3.51, 6.15, 32.33], [-4.7, 8.24, 33.0], [-1.34, 10.29, 33.08], [-4.66, 0.14, 33.01], [-3.46, 6.17, 56.35], [-0.93, 7.05, 55.83], [-2.95, 8.8, 53.7], [-3.45, 6.17, 51.65], [-0.92, 7.04, 50.87], [-3.45, 6.17, 48.99], [-0.93, 7.05, 48.2], [-2.95, 8.8, 46.14], [-3.45, 6.17, 44.08], [-0.92, 7.04, 43.3], [-3.45, 6.17, 41.41], [-0.93, 7.05, 40.63], [-2.94, 8.79, 38.56], [-3.45, 6.17, 36.55], [-0.93, 7.02, 35.83], [-6.49, 2.67, 56.35], [-3.96, 3.54, 55.83], [-5.98, 5.3, 53.7], [-6.49, 2.67, 51.65], [-3.96, 3.54, 50.87], [-6.49, 2.67, 48.99], [-3.96, 3.54, 48.2], [-5.98, 5.29, 46.14], [-6.49, 2.67, 44.08], [-3.96, 3.54, 43.3], [-6.49, 2.67, 41.41], [-3.96, 3.54, 40.63], [-5.98, 5.3, 38.56], [-6.5, 2.67, 36.49], [-3.98, 3.56, 35.83], [-1.94, 1.79, 56.35], [-10.03, -3.46, 55.83], [-1.43, 4.42, 53.7], [-1.94, 1.79, 51.65], [-10.03, -3.47, 50.87], [-1.94, 1.79, 48.99], [-10.03, -3.47, 48.2], [-1.43, 4.42, 46.14], [-1.94, 1.79, 44.08], [-10.03, -3.47, 43.3], [-1.94, 1.79, 41.41], [-10.03, -3.47, 40.63], [-1.43, 4.42, 38.56], [-1.97, 1.75, 36.47], [-10.05, -3.44, 35.8], [-9.53, -0.83, 56.35], [-7.0, 0.04, 55.83], [-9.02, 1.79, 53.7], [-9.52, -0.84, 51.65], [-6.99, 0.04, 50.87], [-9.52, -0.84, 48.99], [-6.99, 0.04, 48.2], [-9.02, 1.79, 46.14], [-9.52, -0.84, 44.08], [-6.99, 0.04, 43.3], [-9.52, -0.84, 41.41], [-6.99, 0.04, 40.63], [-9.02, 1.79, 38.58], [-9.52, -0.84, 36.48], [-6.99, 0.04, 35.89], [-4.97, -1.71, 56.35], [-2.44, -0.84, 55.83], [-4.47, 0.92, 53.7], [-4.97, -1.71, 51.65], [-2.44, -0.84, 50.87], [-4.97, -1.71, 48.99], [-2.44, -0.84, 48.2], [-4.47, 0.91, 46.14], [-4.97, -1.71, 44.08], [-2.44, -0.84, 43.3], [-4.97, -1.71, 41.41], [-2.44, -0.84, 40.63], [-4.47, 0.92, 38.58], [-4.97, -1.71, 36.49], [-2.45, -0.88, 35.81], [-0.42, 9.68, 56.35], [-8.51, 4.42, 55.83], [-10.53, 6.17, 53.7], [-0.42, 9.67, 51.65], [-8.51, 4.42, 50.87], [-0.42, 9.67, 48.99], [-8.51, 4.42, 48.2], [-10.53, 6.17, 46.14], [-0.42, 9.67, 44.08], [-8.51, 4.42, 43.3], [-0.42, 9.67, 41.41], [-8.51, 4.42, 40.63], [-10.53, 6.17, 38.57], [-0.37, 9.66, 36.47], [-8.48, 4.43, 35.81], [-8.01, 7.05, 56.35], [-5.48, 7.92, 55.83], [-7.5, -2.59, 53.7], [-8.01, 7.04, 51.65], [-5.48, 7.92, 50.87], [-8.0, 7.05, 48.99], [-5.48, 7.92, 48.2], [-7.5, -2.59, 46.14], [-8.01, 7.04, 44.08], [-5.48, 7.92, 43.3], [-8.0, 7.05, 41.41], [-5.48, 7.92, 40.63], [-7.5, -2.59, 38.58], [-8.02, 7.09, 36.48], [-5.45, 7.93, 35.84]], "largest_force_eV_per_A": 0.033}, "run_times": ["structure search with the learned potential PET-MAD and D3 (225 atoms): 334 s on 16 vCPUs (Intel Xeon).", "r²SCAN+rVV10 potentials and edges of a bulk crystal in our DFT code, 2 runs (5 to 10 atoms): 4 to 5 s each on 16 vCPUs (AMD EPYC).", "HSE06 band edges of a bulk crystal in our DFT code, 2 runs (5 to 10 atoms): 6 to 15 s each on 16 vCPUs (AMD EPYC).", "r²SCAN+rVV10 relaxation of a slab in our DFT code, 3 runs (105 to 225 atoms): 125 to 1,546 s each on 16 vCPUs (Intel Xeon).", "r²SCAN+rVV10 single point of a slab in our DFT code, 3 runs (105 to 225 atoms): 38 to 498 s each on 16 vCPUs (Intel Xeon)."]}